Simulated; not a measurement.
{"formula": "CaAt2", "space_group": "P-3m1", "property": "relaxed structure and formation energy", "method": {"name": "r²SCAN+rVV10", "program": "our DFT code", "known_error": "On layered crystals in our tests, it missed measured formation enthalpies by 0.08 eV per atom and volumes by 1.9% on average."}, "notes": ["A learned potential took the relaxation's first steps, and DFT finished it. No distortion of lower symmetry was looked for, except any that an order of spins or orbitals brings, so the crystal may be unstable against one.", "The values with spin–orbit coupling rest on a further run, with no atom moved. All the others leave it out. In our tests on six compounds, our DFT code and VASP differed by 0.01 eV per atom on average in the coupling's effect on the formation energy.", "The hull is built from a list of measured and predicted phases of these elements, in the same method. Most of those were relaxed by a learned potential and then loosely by DFT, which in a few left the potential's cell as it was.", "Nearly all the compounds of At from which the hull is built are copies of like elements' compounds, so a missing competing phase is likelier than usual.", "Spin–orbit coupling, left out unless a result names it, is strong in At. In our r²SCAN tests it raised four astatides' formation energies by 0.2 eV per At atom, lowered KAtF₄'s by as much, and narrowed the astatides' gaps by up to 0.9 eV.", "Astatine has no stable isotope, so this crystal is radioactive.", "The gap in r²SCAN+rVV10 is typically 20 to 30% too narrow, by our tests.", "With spin–orbit coupling a gap in r²SCAN+rVV10 is usually too narrow, so it needn't be nearer the real one than the gap without."], "values": {"formation_energy_eV_per_atom": -1.583, "energy_above_hull_meV_per_atom": 0, "band_gap_eV": 3.52, "gap_is_direct": false, "least_direct_gap_eV": 3.57, "density_g_per_cm3": 5.92, "volume_Å3_per_atom": 43.04, "magnetic_order": "none", "formation_energy_with_spin_orbit_eV_per_atom": -1.433, "band_gap_with_spin_orbit_eV": 2.63, "least_direct_gap_with_spin_orbit_eV": 2.69, "dimensions_of_bonding": 2, "is_polar": false, "nearest_neighbours_Å": {"Ca–At": 3.23}, "neighbours": {"Ca": "6 At at 3.23 Å [CaAt₆ octahedron]", "At": "3 Ca at 3.23 Å"}, "lowest_mixture_of_other_formulas": [{"formula": "CaAt4", "space_group": "P-1", "share_of_atoms": 0.833, "formation_energy_eV_per_atom": -0.907, "structure_is_by_analogy": true}, {"formula": "Ca", "share_of_atoms": 0.167}], "energy_above_that_mixture_meV_per_atom": -826}, "structure": {"cell": {"a": 4.548, "c": 7.207}, "sites": [["Ca", "1a", 0, 0, 0], ["At", "2d", "1/3", "2/3", 0.2598]], "relaxed_in": "r²SCAN+rVV10", "before_relaxation": {"source": "a guess, made by putting other elements into another crystal's structure, with its cell estimated from like compounds, by learned potentials and a fit to DFT's volumes", "space_group": "P-3m1", "cell": {"a": 4.596, "c": 7.475}, "sites": [["Ca", "1a", 0, 0, 0], ["At", "2d", "1/3", "2/3", 0.2651]]}}, "notes_on_the_results": {"notes": ["The strongest bonds, judged by their lengths, form layers, and the shortest contact between those is At–At at 4.35 Å.", "The formation energy is relative to fcc Ca and solid At₂ (a calculated form, as the solid has never been made).", "Another structure of this formula, one built by analogy with a form of CaBr₂, in space group Pnnm, lies 58 meV per atom above the crystal.", "The relaxed crystal is itself among the listed phases, one built by analogy with a form of MgBr₂.", "No moments survive from a start with parallel spins.", "The band gap is indirect, from Γ to M. The least direct gap lies at Γ."]}, "run_times": {"relaxation_and_ground_state": ["The learned potential PET-MAD, first guess at the structure, which DFT may not use (3 atoms): 8 s on 4 vCPUs (AMD EPYC).", "Our DFT code, r²SCAN+rVV10 single point, 2 runs (3 atoms, 75 k-points): 5 s and 12 s (spin-polarised) on 4 vCPUs (AMD EPYC).", "Our DFT code, r²SCAN+rVV10 relaxation, 2 runs (3 atoms): 44 s (320 k-points, 8 steps) and 1.7 min (75 k-points, 25 steps) on 4 vCPUs (AMD EPYC).", "Our DFT code, r²SCAN+rVV10 single point with band energies, 2 runs (3 atoms, 100 k-points): 5 s (bands at 25 k-points) and 7 s (bands at 68 k-points) on 4 vCPUs (AMD EPYC).", "Our DFT code, r²SCAN+rVV10+SOC single point with band energies (3 atoms, 75 k-points, bands at 8 k-points): 21 s on 4 vCPUs (AMD EPYC).", "Our DFT code, r²SCAN+rVV10+SOC single point with band energies (3 atoms, 75 k-points, with a search for the band edges over many further k-points): 31 s on 16 vCPUs (AMD EPYC).", "Together these used 22 vCPU-minutes."]}}